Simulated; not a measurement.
{"formula": "Bi(SeO3)Br", "space_group": "P2_12_12_1", "property": "Bader charges", "method": {"name": "r²SCAN, with Bader's analysis of the density", "program": "our DFT code", "known_error": "In our tests on over 100 crystals, our DFT code's and VASP's mean charges of an element differed by 0.01 e in the median, and by about 0.3 e at most, in perchlorates, where our DFT code's match a calculation with all the electrons."}, "notes": ["A Bader charge is not an oxidation state: in a salt it's usually smaller, and in an alloy it also counts how the atoms share the space.", "Our own script averages the atoms' charges, and gives any maximum of the density on a bond between two like atoms of a non-metal or metalloid to those atoms.", "The values leave out spin–orbit coupling.", "The remaining notes are on the crystal's structure and ground state.", "With spin–orbit coupling a gap in r²SCAN is usually too narrow, so it needn't be nearer the real one than the gap without."], "structure": {"cell": {"a": 6.663, "b": 8.153, "c": 8.623}, "sites": [["Bi", "4a", 0.038, 0.1965, 0.3256], ["Se", "4a", 0.1609, 0.0898, 0.9471], ["Br", "4a", 0.2297, 0.5099, 0.8572], ["O", "4a", 0.1142, 0.8947, 0.3515], ["O", "4a", 0.175, 0.8799, 0.9679], ["O", "4a", 0.2344, 0.1555, 0.1268]], "relaxed_in": "r²SCAN", "starting_structure": "a guess, made by putting other elements into another crystal's structure, and relaxing or resizing it with learned potentials"}, "values": {"mean_charges_e": {"Bi": 1.94, "Se": 2.07, "Br": -0.56, "O": -1.15}, "mean_basin_volumes_Å3": {"Bi": 19.6, "Se": 16.1, "Br": 34.8, "O": 15.3}}, "ground_state": {"method": "r²SCAN", "program": "our DFT code", "energy_above_hull_meV_per_atom": 0, "magnetic_order": "none"}, "notes_on_the_results": {"notes": ["The remaining notes are on the crystal's structure and ground state.", "Without spin–orbit coupling, a wide gap in r²SCAN of an oxide of Bi is typically within about 10% of the measured edge of absorption."]}, "run_times": {"this_property": ["Our DFT code, r²SCAN single point with Bader charges (24 atoms, 96 k-points): 23 s on 16 vCPUs (Intel Xeon)."]}}